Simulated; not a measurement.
{"formula": "FrAuNpSe3", "space_group": "Cmcm", "property": "Bader charges", "method": {"name": "r²SCAN+rVV10, with Bader's analysis of the density", "program": "our DFT code", "known_error": "In our tests on over 100 crystals, our DFT code's and VASP's mean charges of an element differed by 0.01 e in the median, and by about 0.3 e at most, in perchlorates, where our DFT code's match a calculation with all the electrons."}, "notes": ["Sites are numbered by element in the order of the structure's list, and are given only where an element's atoms differ by 0.05 e or more.", "A Bader charge is not an oxidation state: in a salt it's usually smaller, and in an alloy it also counts how the atoms share the space.", "Our own script averages the atoms' charges, and gives any maximum of the density on a bond between two like atoms of a non-metal or metalloid to those atoms.", "The values leave out spin–orbit coupling.", "The remaining notes are on the crystal's structure and ground state.", "Nearly all the compounds of Fr from which the hull is built are copies of like elements' compounds, so a missing competing phase is likelier than usual.", "A partly filled 5f shell has several states in r²SCAN, and a calculation can end in one that is up to 0.1 eV per atom above the lowest, with another gap and another ranking of the magnetic orders.", "The ground state's moments on neptunium are the spins alone, without the orbital moments that spin–orbit coupling brings. The real moments on neptunium, and their order, may be quite different, or they may vanish.", "r²SCAN puts the filled 5f levels of neptunium too high and the empty ones too low, so the real gap may be much wider than r²SCAN's.", "r²SCAN+rVV10 can choose the wrong magnetic order, or give one to a crystal that really has none."], "caution": "The crystal's structure or ground state is in some doubt; see the notes after the results.", "structure": {"cell": {"a": 4.203, "b": 16.094, "c": 10.723}, "sites": [["Fr", "4c", 0, 0.2534, 0.25], ["Au", "4c", 0, 0.5427, 0.25], ["Np", "4a", 0, 0, 0], ["Se", "4c", 0, 0.9407, 0.25], ["Se", "8f", 0, 0.3816, 0.5405]], "relaxed_in": "r²SCAN+rVV10", "starting_structure": "a guess, made by putting other elements into another crystal's structure, with its cell estimated from like compounds, by learned potentials and a fit to DFT's volumes"}, "values": {"mean_charges_e": {"Fr": 0.81, "Au": -0.16, "Np": 1.88, "Se": -0.84}, "charges_of_unlike_sites_e": {"Se1": -0.77, "Se2": -0.88}, "mean_basin_volumes_Å3": {"Fr": 40.6, "Au": 23.8, "Np": 19.9, "Se": 32.3}}, "ground_state": {"method": "r²SCAN+rVV10", "program": "our DFT code", "energy_above_hull_meV_per_atom": 0, "magnetic_order": "ferromagnetic", "kind_of_order_is_decided_in_this_method": false}, "notes_on_the_results": {"notes": ["The remaining notes are on the crystal's structure and ground state.", "The magnetic order is undecided, since the states that were compared may fill their orbitals differently."]}, "run_times": {"this_property": ["Our DFT code, r²SCAN+rVV10 single point with Bader charges (12 atoms, 120 k-points, spin-polarised): 5.0 min on 16 vCPUs (Intel Xeon)."]}}